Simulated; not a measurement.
{"material": "I4/mmm NbPd₃(101) on C2 BaTi₂O₅(10-1)", "family": "metals on semiconductors and insulators", "design": {"substrate": "BaTi2O5", "film": "NbPd3", "fit": 1}, "method": "One abrupt interface between two stoichiometric slabs in vacuum, at 0 K, with the film strained to the substrate. Indices are on the axes of each space group's standard setting. Each crystal was relaxed beforehand in r²SCAN+rVV10 in VASP. The learned potential PET-MAD ranked its faces and endings, and with D3 chose the arrangement, and but for magnetic metals and some other magnets set the film's thinning and inner displacements and each slab's far face, which DFT holds as they are. r²SCAN+rVV10 in our DFT code (PAW, 480 eV, dipole correction) relaxed up to 6 Å on each side of the interface, and the same atoms of each slab alone, for up to three pairs of endings. The values are those of the pair with the highest work of separation less the cost of its two cuts, which is the potential's less what the bare slabs gain in DFT. Band edges are those of the unstrained bulk crystals in HSE06, plus any spin–orbit shift from r²SCAN in VASP, lined up by the atoms' potentials in each slab's middle, and followed to the interface along any field there.", "check_against_measurements": {"summary": "The barriers were compared with published measurements on 249 pairs, whatever face was measured and with a pair's two barriers related by its measured gap, and were 0.45 eV off for electrons and 0.53 for holes (root mean square), with the largest misses on wide gaps. Their differences between two substrates under one metal beat predicting none, though for electrons only narrowly without the gaps of over 5 eV, but those between two metals on one substrate didn't: they were 0.44 eV off against 0.38, though 70% of those measured at 0.2 eV or more had the right sign. The works were compared with those of 62 pairs, mostly from liquid drops on ceramics or glass and then raised by 28% (the median by which the solid metals' calculated surface energies exceed their liquids' measured surface tensions), and were 0.76 J/m² too high on average, most of all on nitrides, SiC and diamond, and their differences were worse than predicting none (1.04 against 0.54 J/m²). The dipole is unchecked. Where two metals' barriers were calculated to differ by 0.65 eV or more, the measured difference was typically a third of that, so a ranking of metals is the calculation's, and may not hold in real contacts. The 25 electron barriers that were calculated at 0.6 eV or less, with 1.5 eV or more for holes, were 0.5 eV too low on average. About a fifth of the library was added after this comparison: most of its magnets, ordered alloys and semimetals, every crystal of over 24 atoms, and those with Pr, Nd or a noble gas. Eleven electron barriers with those metals, seven of them Cr's, were then 0.77 eV off, or 0.43 without Cr on BN, which was 2.2 eV too low. Three more were stopped unfinished.", "properties": {"electron barrier": {"bar": "missed, with an error in a change of substrate of 0.63 eV, against a bar of 0.40 and 1.31 for predicting no change", "least_change_taken_as_resolved": "0.65 eV"}, "hole barrier": {"bar": "missed, with an error in a change of substrate of 0.80 eV, against a bar of 0.40 and 1.71 for predicting no change", "least_change_taken_as_resolved": "0.8 eV"}}, "failed": {"a barrier's change between two metals on one substrate": "an error of 0.44 eV, against a bar of 0.40 and 0.38 for predicting no change", "work of separation": "an error in a change of 1.04 J/m², against a bar of 0.45 and 0.54 for predicting no change"}}, "known_limit": "Against measurements of liquid metals on crystals with a gap, this method's works of separation did worse than predicting no change. They are those of ideal, clean faces, and can be many times the measured ones, above all on diamond, SiC and nitrides. Our DFT code often warns that a k-mesh, which is shifted off Γ, lacks the crystal's symmetry. For 107 bulk crystals with that warning, the HSE06 gaps were within 0.1 eV of VASP's. Its effect on the slabs is untested.", "warnings": ["Nothing tests how far the two crystals would react in time, or whether this interface could be grown. Other faces, endings or oxygen contents can give very different values."], "caution": "Some of these results are doubtful; see the notes after them.", "substrate": {"formula": "BaTi2O5", "space_group": "C2", "lattice_lengths_A": [16.893, 3.917, 9.405], "face": "(10-1)", "cells_in_the_ending": 1, "outer_planes_before_relaxing": "BaTiO₃, BaTiO₃ at 1.4 Å, TiO₂ at 1.7 Å, BaTi₂O₅ at 3.0 Å (the cut goes through a plane of BaTi₂O₅, and leaves it partly filled, with BaTiO₃)", "on_the_relaxed_bare_face": "each element's outermost atom lies at a depth of 0.0 Å for O, 0.2 Å for Ti and 0.7 Å for Ba", "hse06_gap_eV": 3.57, "r2scan_rvv10_gap_without_spin_orbit_coupling_eV": 2.47, "spin_orbit_coupling_included": true, "bare_ionisation_energy_eV": 5.82, "bare_electron_affinity_eV": 2.25}, "film": {"formula": "NbPd3", "space_group": "I4/mmm", "lattice_lengths_A": [3.896, 3.896, 7.995], "face": "(101)", "cells_in_the_ending": 1, "outer_planes_before_relaxing": "Nb, Pd at 0.9 Å, Pd at 1.8 Å, Pd at 2.6 Å", "on_the_relaxed_bare_face": "each element's outermost atom lies at a depth of 0.0 Å for Nb and 0.5 Å for Pd", "note": "The lattice lengths are the unstrained crystal's, and the bare levels the strained film's.", "bare_work_function_eV": 3.55}, "fit": "4 cells of NbPd₃(101) on 1 of BaTi₂O₅(10-1), with [010] along [010], in 68.1 Å² and 184 atoms; the film is strained by +0.5% and −2.3% in the plane and +0.9% along its normal", "values": {"electron_barrier_eV": 0.38, "hole_barrier_eV": 3.19, "work_of_separation_J_per_m2": 2.33, "shortest_distance_across_A": 1.94, "interface_dipole_eV": 0.92}, "standard_errors": {"work_of_separation_J_per_m2": 0.07, "electron_barrier_eV": 0.21, "hole_barrier_eV": 0.21, "interface_dipole_eV": 0.78}, "definitions": {"electron_barrier_eV": "The substrate's conduction edge less the Fermi level.", "hole_barrier_eV": "The Fermi level less the substrate's valence edge.", "work_of_separation_J_per_m2": "The energy to part the interface into two relaxed slabs, with the film still strained.", "shortest_distance_across_A": "The shortest distance between an atom of the substrate and one of the film.", "interface_dipole_eV": "How far joining raises the film's levels against the substrate's, from where a common vacuum level puts them.", "standard_errors": "Rough allowances for tied endings, a field in a slab, charge in r²SCAN's bands or a semimetal's gap on the k-mesh. They aren't statistical, and leave out the method's own error."}, "search": ["the learned potential PET-MAD, with D3's dispersion, relaxed 126 placings of 9 pairs of endings, and has a work of separation of 2.46 J/m² for this one", "BaTi₂O₅ ends, before relaxing and in one cell of its face, in BaTiO₃, BaTiO₃ at 1.4 Å, TiO₂ at 1.7 Å, BaTi₂O₅ at 3.0 Å (the cut goes through a plane of BaTi₂O₅, and leaves it partly filled, with BaTiO₃)", "NbPd₃ ends, before relaxing and in one cell of its face, in Nb, Pd at 0.9 Å, Pd at 1.8 Å, Pd at 2.6 Å"], "other_endings": ["in the same DFT with BaTi₂O₅ ending in O, BaTi₂O₄ at 1.4 Å, BaTiO₃ at 2.7 Å, TiO₂ at 3.1 Å (the cut goes through a plane of BaTi₂O₅, and leaves it partly filled, with O), which ranks 0.01 J/m² behind: electron barrier 0.25 eV, hole barrier 3.32 eV, dipole −0.59 eV and work of separation 2.19 J/m², with a bare ionisation energy of 7.46 eV for BaTi₂O₅ and Nb–O nearest across (its joined cell's furthest atom, of O, moved 0.62 Å; less sure, for charge in r²SCAN's own bands)", "in the same DFT with BaTi₂O₅ ending in TiO₂, BaTi₂O₅ at 1.5 Å, BaTiO₃ at 2.8 Å (the cut goes through a plane of BaTi₂O₅, and leaves it partly filled, with TiO₂), which ranks 0.08 J/m² behind: electron barrier 0.38 eV, hole barrier 3.19 eV, dipole −0.34 eV and work of separation 2.26 J/m², with a bare ionisation energy of 7.08 eV for BaTi₂O₅ and Nb–O nearest across (its joined cell's furthest atom, of O, moved 1.27 Å; less sure, for charge in r²SCAN's own bands and a rearranged joined cell)", "another pair of endings ties with the first, in this ranking or in the potential's alone, so its values could have come first"], "bonding": "shortest distance across 1.94 Å (Nb–O, the film's atom first); contacts within 1.17 times their covalent radii and 0.7 Å of both atoms' shortest: Nb–O 5.9 per nm² at 1.94–2.10 Å, Pd–Ti 1.5 per nm² at 2.70 Å, Nb–Ti 1.5 per nm² at 2.73 Å, Pd–Ba 1.5 per nm² at 3.23 Å", "structure": {"cell_A": [[3.917, 0.0, 0.0], [0.0, 17.377, 0.0], [0.0, 0.0, 50.4]], "symbols": "Ti O O O O Ti O Ti O O Ba O Ti O Ba O O Ti O Ba O O Ti O Ti O O O O Ti O Ti O O Ba O Ti O Ba O O Ti O Ba O O Ti O Ti O O O O Ti O Ti O O Ba O Ti O Ba O O Ti O Ba O O Ti O Ti O O O O Ti O Ti O O Ba O Ti O Ba O O Ti O Ba O O Ti O Ti O O O O Ti O Ti O O Ba O Ti O Ba O O Ti O Ba O O Ti O Pd Pd Pd Nb Pd Pd Pd Nb Pd Pd Pd Nb Pd Pd Pd Nb Pd Pd Pd Nb Pd Pd Pd Nb Pd Pd Pd Nb Pd Pd Pd Nb Pd Pd Pd Nb Pd Pd Pd Nb Pd Pd Pd Nb Pd Pd Pd Nb Pd Pd Pd Nb Pd Pd Pd Nb Pd Pd Pd Nb Pd Pd Pd Nb", "substrate_atoms": 120, "positions_from_the_learned_potential_A": [[1.95, 6.06, 7.14], [0.1, 6.06, 6.7], [0.05, 0.1, 6.97], [1.99, 4.81, 8.34], [2.08, 15.55, 7.83], [3.83, 16.03, 8.11], [1.99, 10.42, 8.0], [0.03, 1.43, 8.23], [1.99, 1.82, 8.21], [1.99, 7.51, 8.27], [1.98, 12.9, 8.54], [3.88, 0.01, 9.41], [1.99, 9.19, 9.13], [0.03, 3.04, 9.43], [0.01, 6.18, 9.82], [0.08, 14.66, 9.61], [0.03, 9.15, 9.69], [1.99, 3.11, 9.8], [0.04, 11.99, 9.94], [1.95, 16.59, 11.04], [2.01, 4.55, 11.08], [2.0, 10.16, 11.04], [0.05, 10.58, 11.1], [1.98, 1.9, 11.06], [3.84, 13.51, 11.21], [2.03, 13.58, 11.21], [1.99, 7.37, 11.32], [0.03, 11.88, 12.5], [0.06, 5.68, 12.55], [1.87, 5.73, 12.58], [0.02, 0.02, 12.62], [2.0, 8.63, 12.63], [0.04, 9.11, 12.64], [0.05, 14.69, 12.74], [0.0, 2.7, 12.77], [1.99, 7.28, 13.82], [0.03, 16.19, 13.86], [1.99, 10.22, 13.99], [1.97, 13.22, 14.1], [2.0, 4.53, 14.1], [1.99, 16.22, 14.22], [0.03, 10.26, 14.35], [1.99, 1.78, 14.38], [0.0, 6.37, 15.44], [0.05, 11.76, 15.47], [0.04, 17.34, 15.57], [2.0, 0.44, 15.58], [0.02, 9.05, 15.59], [1.87, 3.34, 15.63], [0.06, 3.39, 15.66], [0.03, 14.57, 15.71], [1.99, 1.68, 16.95], [2.02, 12.86, 17.0], [3.83, 12.91, 17.04], [1.98, 7.2, 17.07], [0.05, 15.81, 17.08], [2.0, 16.29, 17.1], [2.01, 4.49, 17.19], [1.96, 9.88, 17.23], [0.03, 14.46, 18.28], [1.99, 5.99, 18.31], [0.03, 0.02, 18.44], [0.01, 3.02, 18.56], [0.04, 11.71, 18.56], [0.03, 6.02, 18.68], [1.99, 0.05, 18.8], [0.03, 8.96, 18.84], [1.96, 13.55, 19.89], [2.01, 1.56, 19.93], [2.0, 7.14, 20.02], [0.05, 7.61, 20.03], [1.98, 16.22, 20.04], [3.83, 10.51, 20.08], [2.02, 10.56, 20.11], [1.99, 4.37, 20.16], [0.03, 8.85, 21.4], [0.06, 2.66, 21.45], [1.87, 2.71, 21.49], [0.02, 14.38, 21.53], [2.0, 5.61, 21.54], [0.04, 6.09, 21.55], [0.05, 11.66, 21.64], [0.0, 17.05, 21.68], [1.99, 4.26, 22.73], [0.03, 13.17, 22.76], [1.99, 7.2, 22.89], [1.97, 10.2, 23.01], [2.0, 1.51, 23.01], [1.99, 13.2, 23.13], [0.03, 7.23, 23.26], [1.99, 16.14, 23.29], [0.06, 3.39, 24.26], [0.01, 8.79, 24.23], [0.02, 14.33, 24.53], [1.99, 14.78, 24.49], [0.03, 6.1, 24.59], [1.89, 0.32, 24.51], [0.1, 0.39, 24.59], [3.91, 11.62, 24.59], [1.98, 16.06, 25.83], [1.93, 9.84, 25.77], [3.76, 9.82, 25.81], [2.15, 4.22, 26.06], [0.02, 12.72, 26.02], [1.96, 13.26, 26.15], [2.12, 1.41, 26.17], [1.94, 6.84, 26.23], [3.88, 11.32, 27.16], [2.22, 2.94, 27.2], [3.9, 14.17, 27.6], [3.9, 17.07, 27.33], [3.84, 8.56, 27.13], [0.3, 2.87, 27.67], [2.02, 14.02, 28.01], [0.58, 6.28, 28.95], [1.75, 9.92, 28.45], [1.78, 15.71, 28.9], [2.36, 3.88, 28.99], [0.42, 4.37, 29.05], [2.21, 12.57, 29.11], [2.86, 7.58, 43.7], [2.87, 10.2, 42.95], [0.91, 8.48, 42.04], [0.91, 11.06, 41.3], [2.87, 9.29, 40.29], [0.91, 7.56, 39.44], [0.91, 10.15, 38.58], [2.87, 8.39, 37.7], [2.87, 10.98, 36.82], [0.9, 9.23, 35.92], [2.86, 7.48, 35.02], [2.86, 10.05, 34.11], [0.9, 8.34, 33.26], [0.93, 10.86, 32.2], [2.89, 9.09, 31.3], [0.8, 7.15, 30.67], [2.86, 16.27, 43.7], [2.87, 1.51, 42.95], [0.91, 17.16, 42.04], [0.91, 2.37, 41.3], [2.87, 0.6, 40.29], [0.91, 16.25, 39.44], [0.91, 1.46, 38.58], [2.87, 17.08, 37.7], [2.87, 2.29, 36.82], [0.91, 0.54, 35.95], [2.88, 16.16, 35.07], [2.88, 1.35, 34.18], [0.95, 17.0, 33.33], [0.9, 2.14, 32.44], [2.98, 0.42, 31.32], [1.14, 16.08, 30.7], [0.91, 3.23, 43.7], [0.91, 5.86, 42.95], [2.87, 4.13, 42.04], [2.86, 6.71, 41.3], [0.91, 4.95, 40.29], [2.86, 3.21, 39.44], [2.87, 5.81, 38.58], [0.91, 4.05, 37.7], [0.91, 6.64, 36.82], [2.86, 4.9, 35.96], [0.9, 3.12, 35.08], [0.89, 5.74, 34.22], [2.83, 3.96, 33.39], [2.79, 6.56, 32.33], [0.82, 4.73, 31.65], [2.75, 3.05, 30.86], [0.91, 11.92, 43.7], [0.91, 14.55, 42.95], [2.87, 12.82, 42.04], [2.86, 15.4, 41.3], [0.91, 13.64, 40.29], [2.86, 11.9, 39.44], [2.87, 14.5, 38.58], [0.91, 12.74, 37.7], [0.91, 15.33, 36.82], [2.87, 13.57, 35.97], [0.91, 11.8, 35.04], [0.92, 14.42, 34.23], [2.87, 12.67, 33.39], [2.92, 15.28, 32.39], [0.92, 13.58, 31.63], [2.86, 12.04, 30.87]], "relaxed_positions_A": [[1.95, 6.06, 7.14], [0.1, 6.06, 6.7], [0.05, 0.1, 6.97], [1.99, 4.81, 8.34], [2.08, 15.55, 7.83], [3.83, 16.03, 8.11], [1.99, 10.42, 8.0], [0.03, 1.43, 8.23], [1.99, 1.82, 8.21], [1.99, 7.51, 8.27], [1.98, 12.9, 8.54], [3.88, 0.01, 9.41], [1.99, 9.19, 9.13], [0.03, 3.04, 9.43], [0.01, 6.18, 9.82], [0.08, 14.66, 9.61], [0.03, 9.15, 9.69], [1.99, 3.11, 9.8], [0.04, 11.99, 9.94], [1.95, 16.59, 11.04], [2.01, 4.55, 11.08], [2.0, 10.16, 11.04], [0.05, 10.58, 11.1], [1.98, 1.9, 11.06], [3.84, 13.51, 11.21], [2.03, 13.58, 11.21], [1.99, 7.37, 11.32], [0.03, 11.88, 12.5], [0.06, 5.68, 12.55], [1.87, 5.73, 12.58], [0.02, 0.02, 12.62], [2.0, 8.63, 12.63], [0.04, 9.11, 12.64], [0.05, 14.69, 12.74], [0.0, 2.7, 12.77], [1.99, 7.28, 13.82], [0.03, 16.19, 13.86], [1.99, 10.22, 13.99], [1.97, 13.22, 14.1], [2.0, 4.53, 14.1], [1.99, 16.22, 14.22], [0.03, 10.26, 14.35], [1.99, 1.78, 14.38], [0.0, 6.37, 15.44], [0.05, 11.76, 15.47], [0.04, 17.34, 15.57], [2.0, 0.44, 15.58], [0.02, 9.05, 15.59], [1.87, 3.34, 15.63], [0.06, 3.39, 15.66], [0.03, 14.57, 15.71], [1.99, 1.68, 16.95], [2.02, 12.86, 17.0], [3.83, 12.91, 17.04], [1.98, 7.2, 17.07], [0.05, 15.81, 17.08], [2.0, 16.29, 17.1], [2.01, 4.49, 17.19], [1.96, 9.88, 17.23], [0.03, 14.46, 18.28], [1.99, 5.99, 18.31], [0.03, 0.02, 18.44], [0.01, 3.02, 18.56], [0.04, 11.71, 18.56], [0.03, 6.02, 18.68], [1.99, 0.05, 18.8], [0.03, 8.96, 18.84], [1.96, 13.55, 19.89], [2.01, 1.56, 19.93], [2.0, 7.14, 20.02], [0.05, 7.61, 20.03], [1.98, 16.22, 20.04], [3.83, 10.51, 20.08], [2.02, 10.56, 20.11], [1.99, 4.37, 20.16], [0.03, 8.85, 21.4], [0.06, 2.66, 21.45], [1.87, 2.71, 21.49], [0.02, 14.38, 21.53], [2.0, 5.61, 21.54], [0.04, 6.09, 21.55], [0.05, 11.66, 21.64], [0.0, 17.05, 21.68], [1.99, 4.26, 22.73], [0.03, 13.17, 22.76], [1.99, 7.2, 22.89], [1.97, 10.2, 23.01], [2.0, 1.51, 23.01], [1.99, 13.2, 23.13], [0.03, 7.23, 23.26], [1.99, 16.14, 23.29], [0.06, 3.37, 24.29], [0.02, 8.8, 24.19], [0.03, 14.33, 24.51], [1.99, 14.77, 24.49], [0.04, 6.11, 24.6], [1.91, 0.3, 24.52], [0.09, 0.39, 24.58], [3.92, 11.62, 24.57], [1.99, 16.06, 25.83], [1.95, 9.83, 25.74], [3.81, 9.83, 25.79], [2.14, 4.22, 26.04], [0.01, 12.74, 26.02], [1.96, 13.27, 26.12], [2.11, 1.42, 26.17], [1.95, 6.85, 26.27], [3.9, 11.31, 27.14], [2.2, 2.96, 27.21], [3.9, 14.18, 27.55], [3.92, 17.1, 27.32], [3.88, 8.56, 27.11], [0.28, 2.85, 27.66], [2.0, 14.04, 27.98], [0.56, 6.25, 28.97], [1.82, 9.94, 28.42], [1.75, 15.69, 28.93], [2.32, 3.89, 28.99], [0.4, 4.35, 29.05], [2.21, 12.58, 29.07], [2.84, 7.56, 43.75], [2.84, 10.19, 42.99], [0.88, 8.46, 42.09], [0.88, 11.05, 41.34], [2.84, 9.28, 40.33], [0.88, 7.55, 39.48], [0.88, 10.14, 38.62], [2.84, 8.38, 37.74], [2.84, 10.97, 36.86], [0.87, 9.22, 35.95], [2.83, 7.48, 35.06], [2.83, 10.04, 34.14], [0.86, 8.34, 33.28], [0.88, 10.85, 32.18], [2.83, 9.03, 31.35], [0.73, 7.16, 30.68], [2.84, 16.25, 43.75], [2.84, 1.5, 42.99], [0.88, 17.15, 42.09], [0.88, 2.36, 41.34], [2.84, 0.59, 40.33], [0.88, 16.23, 39.48], [0.88, 1.45, 38.62], [2.84, 17.07, 37.74], [2.84, 2.28, 36.86], [0.88, 0.54, 35.99], [2.85, 16.16, 35.11], [2.86, 1.36, 34.22], [0.92, 16.99, 33.35], [0.88, 2.15, 32.5], [2.96, 0.44, 31.4], [1.14, 16.13, 30.72], [0.88, 3.22, 43.75], [0.88, 5.85, 42.99], [2.84, 4.12, 42.09], [2.84, 6.7, 41.34], [0.88, 4.94, 40.33], [2.84, 3.2, 39.48], [2.84, 5.79, 38.62], [0.88, 4.04, 37.74], [0.88, 6.63, 36.86], [2.83, 4.9, 36.0], [0.87, 3.14, 35.13], [0.85, 5.74, 34.26], [2.8, 3.96, 33.42], [2.76, 6.51, 32.36], [0.8, 4.72, 31.69], [2.74, 3.07, 30.87], [0.88, 11.91, 43.75], [0.88, 14.53, 42.99], [2.84, 12.81, 42.09], [2.84, 15.39, 41.34], [0.88, 13.63, 40.33], [2.84, 11.89, 39.48], [2.84, 14.48, 38.62], [0.88, 12.73, 37.74], [0.88, 15.31, 36.86], [2.84, 13.57, 36.01], [0.88, 11.8, 35.07], [0.9, 14.44, 34.3], [2.83, 12.66, 33.41], [2.87, 15.25, 32.42], [0.87, 13.56, 31.69], [2.8, 12.12, 30.87]], "largest_force_eV_per_A": 0.069}, "notes_on_the_results": {"warnings": ["BaTi₂O₅'s bare levels, and so the dipole, are those of its partly filled plane, and may be far from a real surface's. So may the line-up, where the crystals hardly bond.", "The Fermi level has reached r²SCAN's own conduction band, whose carriers hold it back, so the barriers are less sure. The edges are read just behind the relaxed atoms.", "The joined cell has rearranged, moving an atom of O in BaTi₂O₅ by 1.4 Å, and another search could end elsewhere."]}, "run_times": ["structure search with the learned potential PET-MAD and D3 (184 atoms): 916 s on 16 vCPUs (AMD EPYC).", "r²SCAN+rVV10 potentials and edges of a bulk crystal in our DFT code (24 atoms): 16 s on 16 vCPUs (AMD EPYC).", "HSE06 band edges of a bulk crystal in our DFT code (24 atoms): 11 s on 60 vCPUs (AMD EPYC).", "r²SCAN+rVV10 relaxation of a slab in our DFT code, 7 runs (64 to 184 atoms): 137 to 1,976 s each on 16 vCPUs (AMD EPYC, Intel Xeon).", "r²SCAN+rVV10 single point of a slab in our DFT code, 3 runs (184 atoms): 213 to 317 s each on 60 vCPUs (AMD EPYC, Intel Xeon).", "r²SCAN+rVV10 single point of a slab in our DFT code, 4 runs (64 to 120 atoms): 131 to 213 s each on 16 vCPUs (AMD EPYC, Intel Xeon)."]}